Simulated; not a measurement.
{"material": "Pt3Ag", "structure_type": "space group Pm-3m", "space_group": "Pm-3m (221)", "method": "Plane-wave PAW DFT, on a perfect, fully ordered crystal. r²SCAN, PBEsol and RPBE each relaxed it at 0 K within its space group, and searched its primitive cell for a lower electronic or magnetic state. Each keeps its own lattice. The main method is r²SCAN, whose lattice and moments any further method takes, with no such search. Spin–orbit coupling is left out unless it's named. The values are thermal means at 295 K over the interpolated bands' Fermi surface, of both spins. ρλ is the resistivity times the mean free path if every state has the same path, and at equal specularity and reflection a lower one usually means that walls and grain boundaries cost less. Its mean is that of the mean conductivity. The ballistic conductance is per area of the named plane. Sheets are counted in the double-zone scheme where the space group sticks bands together. These values have no lab check of their own.", "conventional_cell_by_method": {"r²SCAN": {"a_A": 3.9686}, "PBEsol": {"a_A": 3.9399}, "RPBE": {"a_A": 4.0277}}, "primitive_cell_in_r²SCAN": {"vectors_A": [[3.9686, 0.0, 0.0], [0.0, 3.9686, 0.0], [0.0, 0.0, 3.9686]], "fractional_sites": [["Pt", 0.0, 0.5, 0.5], ["Pt", 0.5, 0.0, 0.5], ["Pt", 0.5, 0.5, 0.0], ["Ag", 0.0, 0.0, 0.0]]}, "by_method": {"r²SCAN": {"rho_lambda_1e-16_ohm_m2": 6.99, "ballistic_conductance_1e15_S_m2": {"(001)": 1.07, "(110)": 1.07, "(111)": 1.04, "mean over all planes": 1.07}, "area_of_both_spins_per_A2": 43.8, "mean_speed_1e5_m_s": 6.13, "states_per_eV_and_atom": 0.867}, "PBEsol": {"rho_lambda_1e-16_ohm_m2": 6.75, "ballistic_conductance_1e15_S_m2": {"(001)": 1.11, "(110)": 1.1, "(111)": 1.08, "mean over all planes": 1.11}, "area_of_both_spins_per_A2": 45.3, "mean_speed_1e5_m_s": 5.99, "states_per_eV_and_atom": 0.883}, "RPBE": {"rho_lambda_1e-16_ohm_m2": 7.09, "ballistic_conductance_1e15_S_m2": {"(001)": 1.05, "(110)": 1.05, "(111)": 1.02, "mean over all planes": 1.06}, "area_of_both_spins_per_A2": 43.1, "mean_speed_1e5_m_s": 5.54, "states_per_eV_and_atom": 0.986}, "r²SCAN with spin–orbit coupling": {"rho_lambda_1e-16_ohm_m2": 7.57, "ballistic_conductance_1e15_S_m2": {"(001)": 0.985, "(110)": 0.986, "(111)": 0.97, "mean over all planes": 0.991}, "area_of_both_spins_per_A2": 40.4, "mean_speed_1e5_m_s": 4.71, "states_per_eV_and_atom": 0.934}, "LAK": {"rho_lambda_1e-16_ohm_m2": 7.12, "ballistic_conductance_1e15_S_m2": {"(001)": 1.05, "(110)": 1.05, "(111)": 1.03, "mean over all planes": 1.05}, "area_of_both_spins_per_A2": 42.9, "mean_speed_1e5_m_s": 6.15, "states_per_eV_and_atom": 0.86}, "TASK": {"rho_lambda_1e-16_ohm_m2": 6.99, "ballistic_conductance_1e15_S_m2": {"(001)": 1.07, "(110)": 1.07, "(111)": 1.04, "mean over all planes": 1.07}, "area_of_both_spins_per_A2": 43.7, "mean_speed_1e5_m_s": 6.35, "states_per_eV_and_atom": 0.842}, "HSE06": {"rho_lambda_1e-16_ohm_m2": 7.24, "ballistic_conductance_1e15_S_m2": {"(001)": 1.03, "(110)": 1.03, "(111)": 1.01, "mean over all planes": 1.04}, "area_of_both_spins_per_A2": 42.2, "mean_speed_1e5_m_s": 7.57, "states_per_eV_and_atom": 0.688}}, "mean_rho_lambda": {"range_across_methods_as_percent_of_their_mean": 11.0, "over_copper's_in_the_same_functional": {"r²SCAN": 1.06, "PBEsol": 1.04, "RPBE": 1.02, "r²SCAN with spin–orbit coupling": 1.15, "LAK": 1.08, "TASK": 1.06, "HSE06": 1.1}}, "sheets_in_r²SCAN_at_0_K_with_at_least_1_percent_of_the_area": [{"copies": 1, "form": "open", "percent_of_the_area": 62.0, "mean_speed_1e5_m_s": 6.41}, {"copies": 3, "form": "closed, around electrons", "percent_of_the_area": 22.0, "mean_speed_1e5_m_s": 5.16}, {"copies": 1, "form": "closed, around holes", "percent_of_the_area": 6.9, "mean_speed_1e5_m_s": 6.92}, {"copies": 1, "form": "closed, around holes", "percent_of_the_area": 3.7, "mean_speed_1e5_m_s": 3.98}, {"copies": 1, "form": "closed, around holes", "percent_of_the_area": 3.0, "mean_speed_1e5_m_s": 5.35}, {"copies": 1, "form": "closed, around holes", "percent_of_the_area": 2.0, "mean_speed_1e5_m_s": 6.98}], "percent_of_the_projected_states_within_0.1_eV_of_the_Fermi_level_in_r²SCAN": {"Pt s": 7, "Pt p": 3, "Pt d": 84, "Ag s": 2, "Ag d": 4}, "run_times": ["r²SCAN relaxation of the crystal, with a search for lower electronic states, in the DFT code (4 atoms): 56 s on 32 vCPUs (AMD EPYC).", "PBEsol relaxation of the crystal, with a search for lower electronic states, in the DFT code (4 atoms): 66 s on 32 vCPUs (Intel Xeon).", "RPBE relaxation of the crystal, with a search for lower electronic states, in the DFT code (4 atoms): 25 s on 32 vCPUs (AMD EPYC).", "r²SCAN Fermi surface, in the DFT code (4 atoms): 23 s on 16 vCPUs (Intel Xeon).", "PBEsol Fermi surface, in the DFT code (4 atoms): 13 s on 16 vCPUs (Intel Xeon).", "RPBE Fermi surface, in the DFT code (4 atoms): 20 s on 16 vCPUs (Intel Xeon).", "r²SCAN with spin–orbit coupling Fermi surface, in the DFT code (4 atoms): 36 s on 16 vCPUs (Intel Xeon).", "LAK Fermi surface, in the DFT code (4 atoms): 17 s on 16 vCPUs (Intel Xeon).", "TASK Fermi surface, in the DFT code (4 atoms): 15 s on 16 vCPUs (Intel Xeon).", "HSE06 Fermi surface, in the DFT code (4 atoms): 25 s on 16 vCPUs (Intel Xeon)."]}